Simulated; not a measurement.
{"formula": "Th2RuB10", "space_group": "Pbam", "property": "orbital make-up of the electronic states", "method": {"name": "r²SCAN, with Löwdin's projections of the states", "program": "our DFT code", "known_error": "In our tests on 61 crystals, our DFT code and VASP agreed within 0.05 eV on a centre and 1 point on a share nine times in ten, but another choice of orbitals often changes a share by 10 to 60% of itself, and typically moves a centre by 0.1 eV, or by 0.3 for an early metal's d and 0.7 for a metal's p."}, "notes": ["Our DFT code projects the states on free atoms' orbitals, made orthogonal by Löwdin's method, and our own script averages over energy, so counts and shares are approximate.", "A shell's centre is the mean energy of the middle 80% of its filled states, over all its element's atoms, and its marks are the means around their 10% and 90% points. Its count includes its share of the bonds, so a formally empty shell has one too.", "Energies are from the Fermi level, and states are counted down to −12 eV, or −17 for Th 6d and B 2p. A shell may have gaps between its marks, so its centre is a mean and needn't be a level. Weight in a distant band can pull a mark far out, and the centre too.", "Densities of states are of both spins, and are converged to about 5%, except beside narrow peaks and in dips. Those at the Fermi level are averaged over about 0.1 eV, so beside a steep edge they take in its tail.", "The rest of the states lies in shells that aren't named, such as most elements' outer s, or in no orbital, as between the atoms. Most metals' empty p shells aren't projected on, so their neighbours' counts and shares take in part of that weight.", "The d shell of Th is wide enough to take in part of the neighbours' states, so its weight in the filled states and at the Fermi level can be too high.", "The f shell of Th is empty in the free atom, so its count is mixed in from other states, and its weight in the filled states and at the Fermi level depends much on the projection.", "These states are calculated without spin–orbit coupling, which would split Th 5f and Th 6d."], "structure": {"cell": {"a": 5.731, "b": 11.453, "c": 4.197}, "sites": [["Th", "4g", 0.2172, 0.3688, 0], ["Ru", "2b", 0, 0, 0.5], ["B", "4h", 0.0589, 0.1927, 0.5], ["B", "4h", 0.1189, 0.5426, 0.5], ["B", "4h", 0.1319, 0.6968, 0.5], ["B", "8i", 0.2206, 0.1186, 0.1994]], "relaxed_in": "r²SCAN", "starting_structure": "a guess, made by putting other elements into another crystal's structure, and relaxing or resizing it with learned potentials"}, "values": {"filled_shells": {"Th 6d": {"electrons_per_atom": 2.2, "centre_eV": -4.3, "lower_mark_eV": -9.7, "upper_mark_eV": -0.7}, "Th 5f": {"electrons_per_atom": 0.7, "centre_eV": -2.45, "lower_mark_eV": -6.3, "upper_mark_eV": -0.3}, "Ru 4d": {"electrons_per_atom": 7.0, "centre_eV": -3.16, "lower_mark_eV": -6.4, "upper_mark_eV": -1.4}, "B 2p": {"electrons_per_atom": 2.4, "centre_eV": -5.24, "lower_mark_eV": -10.9, "upper_mark_eV": -1.9}}, "states_at_the_fermi_level_per_eV_per_atom": 0.19, "mean_states_per_eV_per_atom_in_ranges_from_the_fermi_level": {"−1.5 to 0 eV": 0.17, "−0.3 to 0 eV": 0.2, "0 to 0.3 eV": 0.17, "0 to 1.5 eV": 0.25}, "shares_at_the_fermi_level_percent": {"B 2p": 33, "Th 6d": 24, "Th 5f": 20, "Ru 4d": 18, "the rest": 4}, "states_at_the_fermi_level_per_eV_per_atom_of_its_element": {"Th 6d": 0.3, "Th 5f": 0.25, "Ru 4d": 0.46, "B 2p": 0.084}}, "ground_state": {"method": "r²SCAN", "program": "our DFT code", "energy_above_hull_meV_per_atom": 0, "magnetic_order": "none"}, "notes_on_the_results": {"notes": ["Within 1.5 eV of the Fermi level the density of states, per eV and atom and averaged over about 0.1 eV, is highest (0.39) at the upper end of that range. Within 1.5 eV of the Fermi level it is lowest (0.12) at −0.95 eV."]}, "run_times": {"this_property": ["Our DFT code, r²SCAN single point with density of states (26 atoms, 162 k-points, 1,152-point k-mesh for the density of states): 93 s on 16 vCPUs (Intel Xeon)."]}}